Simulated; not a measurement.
{"formula": "AuAsSe", "space_group": "P2_1/c", "property": "band gap", "method": {"name": "HSE06, without phonons or spin–orbit coupling, but for the values that name the coupling", "program": "dft", "known_error": "In our tests on 27 semiconductors to which it gave under 1 eV, HSE06 missed the measured gap by 0.2 eV on average."}, "notes": ["HSE06's band edges were sought on its k-mesh, at points where the ground state's bands lie at or near their edges, and where its own levels pointed to a narrower gap. So a place that symmetry doesn't fix is usually taken from those bands, and is only rough.", "The change that spin–orbit coupling makes to the gap is from HSE06 made self-consistent with it.", "Coordinates of k are in the reciprocal axes of the conventional cell.", "The remaining notes are on the crystal's structure and ground state.", "The crystal lies 21 meV per atom above another structure of this formula, one from our own calculations in space group Pbca."], "values": {"band_gap_eV": 0.39, "gap_type": "indirect", "valence_top_at": "near k = (0.33, 0, −0.31)", "conduction_bottom_at": "near k = (0.35, 0, 0.32)", "least_direct_gap_eV": 0.92, "least_direct_gap_at": "near k = (0.44, 0, 0.31)", "band_gap_with_spin_orbit_eV": 0.4, "least_direct_gap_with_spin_orbit_eV": 0.93}, "structure": {"cell": {"a": 5.953, "b": 8.196, "c": 5.944, "beta": 99.18}, "sites": [["Au", "4e", 0.2458, 0.0046, 0.2429], ["As", "4e", 0.3613, 0.1008, 0.6404], ["Se", "4e", 0.1704, 0.6044, 0.3292]], "relaxed_in": "r²SCAN+rVV10", "starting_structure": "a guess, made by putting other elements into another crystal's structure, and relaxing or resizing it with learned potentials"}, "ground_state": {"method": "r²SCAN+rVV10", "program": "dft", "energy_above_hull_meV_per_atom": 21, "band_gap_eV": 0.13, "band_gap_with_spin_orbit_eV": 0.14, "magnetic_order": "none"}, "run_times": {"this_property": ["HSE06 single point with band energies, 4 runs (12 atoms): from 12 s (12 k-points, bands at 3 k-points) to 43 s (60 k-points, bands at 10 k-points) on 16 vCPUs, summing to 2.3 min.", "HSE06+SOC single point with band energies (12 atoms, 12 k-points, bands at 3 k-points): 60 s on 32 vCPUs (AMD EPYC).", "Together these used 69 vCPU-minutes."]}}